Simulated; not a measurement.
{"material": "P-6m2 TaN(10-10) on R3c LiNbO₃(11-20)", "family": "metals on semiconductors and insulators", "design": {"substrate": "LiNbO3", "film": "TaN P-6m2", "fit": 1}, "method": "One abrupt interface between two stoichiometric slabs in vacuum, at 0 K, with the film strained to the substrate. Indices are on the axes of each space group's standard setting. Each crystal was relaxed beforehand in r²SCAN+rVV10 in VASP. The learned potential PET-MAD ranked its faces and endings, and with D3 chose the arrangement, and but for magnetic metals and some other magnets set the film's thinning and inner displacements and each slab's far face, which DFT holds as they are. r²SCAN+rVV10 in our DFT code (PAW, 480 eV, dipole correction) relaxed up to 6 Å on each side of the interface, and the same atoms of each slab alone, for up to three pairs of endings. The values are those of the pair with the highest work of separation less the cost of its two cuts, which is the potential's less what the bare slabs gain in DFT. Band edges are those of the unstrained bulk crystals in HSE06, plus any spin–orbit shift from r²SCAN in VASP, lined up by the atoms' potentials in each slab's middle, and followed to the interface along any field there.", "check_against_measurements": {"summary": "The barriers were compared with published measurements on 249 pairs, whatever face was measured and with a pair's two barriers related by its measured gap, and were 0.45 eV off for electrons and 0.53 for holes (root mean square), with the largest misses on wide gaps. Their differences between two substrates under one metal beat predicting none, though for electrons only narrowly without the gaps of over 5 eV, but those between two metals on one substrate didn't: they were 0.44 eV off against 0.38, though 70% of those measured at 0.2 eV or more had the right sign. The works were compared with those of 62 pairs, mostly from liquid drops on ceramics or glass and then raised by 28% (the median by which the solid metals' calculated surface energies exceed their liquids' measured surface tensions), and were 0.76 J/m² too high on average, most of all on nitrides, SiC and diamond, and their differences were worse than predicting none (1.04 against 0.54 J/m²). The dipole is unchecked. Where two metals' barriers were calculated to differ by 0.65 eV or more, the measured difference was typically a third of that, so a ranking of metals is the calculation's, and may not hold in real contacts. The 25 electron barriers that were calculated at 0.6 eV or less, with 1.5 eV or more for holes, were 0.5 eV too low on average. About a fifth of the library was added after this comparison: most of its magnets, ordered alloys and semimetals, every crystal of over 24 atoms, and those with Pr, Nd or a noble gas. Eleven electron barriers with those metals, seven of them Cr's, were then 0.77 eV off, or 0.43 without Cr on BN, which was 2.2 eV too low. Three more were stopped unfinished.", "properties": {"electron barrier": {"bar": "missed, with an error in a change of substrate of 0.63 eV, against a bar of 0.40 and 1.31 for predicting no change", "least_change_taken_as_resolved": "0.65 eV"}, "hole barrier": {"bar": "missed, with an error in a change of substrate of 0.80 eV, against a bar of 0.40 and 1.71 for predicting no change", "least_change_taken_as_resolved": "0.8 eV"}}, "failed": {"a barrier's change between two metals on one substrate": "an error of 0.44 eV, against a bar of 0.40 and 0.38 for predicting no change", "work of separation": "an error in a change of 1.04 J/m², against a bar of 0.45 and 0.54 for predicting no change"}}, "known_limit": "Against measurements of liquid metals on crystals with a gap, this method's works of separation did worse than predicting no change. They are those of ideal, clean faces, and can be many times the measured ones, above all on diamond, SiC and nitrides. Our DFT code often warns that a k-mesh, which is shifted off Γ, lacks the crystal's symmetry. For 107 bulk crystals with that warning, the HSE06 gaps were within 0.1 eV of VASP's. Its effect on the slabs is untested.", "warnings": ["Nothing tests how far the two crystals would react in time, or whether this interface could be grown. Other faces, endings or oxygen contents can give very different values."], "caution": "Some of these results are doubtful; see the notes after them.", "substrate": {"formula": "LiNbO3", "space_group": "R3c", "lattice_lengths_A": [5.112, 5.112, 13.817], "face": "(11-20)", "cells_in_the_ending": 1, "outer_planes_before_relaxing": "O₂, O at 0.3 Å, Li₂Nb₂ at 1.0 Å, O₂ at 1.8 Å", "on_the_relaxed_bare_face": "each element's outermost atom lies at a depth of 0.0 Å for O, 0.7 Å for Li and 1.1 Å for Nb", "hse06_gap_eV": 5.04, "r2scan_rvv10_gap_without_spin_orbit_coupling_eV": 4.02, "spin_orbit_coupling_included": true, "bare_ionisation_energy_eV": 8.63, "bare_electron_affinity_eV": 3.59}, "film": {"formula": "TaN", "space_group": "P-6m2", "lattice_lengths_A": [2.931, 2.931, 2.881], "face": "(10-10)", "cells_in_the_ending": 1, "outer_planes_before_relaxing": "N, Ta at 0.8 Å, N at 2.5 Å", "on_the_relaxed_bare_face": "each element's outermost atom lies at a depth of 0.0 Å for N and 0.6 Å for Ta", "note": "The lattice lengths are the unstrained crystal's, and the bare levels the strained film's.", "bare_work_function_eV": 5.38}, "fit": "9 cells of TaN(10-10) on 2 of LiNbO₃(11-20), with [0001] along [1-100], in 81.6 Å² and 250 atoms; the film is strained by +4.8% and +2.5% in the plane and −1.4% along its normal", "values": {"electron_barrier_eV": 1.46, "hole_barrier_eV": 3.57, "work_of_separation_J_per_m2": 1.88, "shortest_distance_across_A": 2.02, "interface_dipole_eV": 0.33}, "standard_errors": {}, "definitions": {"electron_barrier_eV": "The substrate's conduction edge less the Fermi level.", "hole_barrier_eV": "The Fermi level less the substrate's valence edge.", "work_of_separation_J_per_m2": "The energy to part the interface into two relaxed slabs, with the film still strained.", "shortest_distance_across_A": "The shortest distance between an atom of the substrate and one of the film.", "interface_dipole_eV": "How far joining raises the film's levels against the substrate's, from where a common vacuum level puts them."}, "search": ["the learned potential PET-MAD, with D3's dispersion, relaxed 32 placings of 2 pairs of endings, and has a work of separation of 1.90 J/m² for this one", "LiNbO₃ ends, before relaxing and in one cell of its face, in O₂, O at 0.3 Å, Li₂Nb₂ at 1.0 Å, O₂ at 1.8 Å", "TaN ends, before relaxing and in one cell of its face, in N, Ta at 0.8 Å, N at 2.5 Å"], "other_endings": ["in the same DFT with LiNbO₃ ending in O, O at 0.7 Å, O at 1.0 Å, Li₂Nb₂ at 1.7 Å (the cut goes through a plane of O₃, and leaves it partly filled, with O), which ranks 0.10 J/m² behind: electron barrier 1.86 eV, hole barrier 3.18 eV, dipole −0.59 eV and work of separation 1.65 J/m², with a bare ionisation energy of 9.15 eV for LiNbO₃ and Ta–O nearest across (its joined cell's furthest atom, of O, moved 2.30 Å; less sure, for a rearranged joined cell)"], "bonding": "shortest distance across 2.02 Å (Ta–O, the film's atom first); contacts within 1.17 times their covalent radii and 0.7 Å of both atoms' shortest: Ta–O 8.6 per nm² at 2.02–2.64 Å, N–Li 3.7 per nm² at 2.08–2.16 Å, N–Nb 4.9 per nm² at 2.09–2.59 Å", "structure": {"cell_A": [[-4.778, 7.455, 0.0], [-6.163, -7.455, 0.0], [0.0, 0.0, 44.8]], "symbols": "O O O Li Li Nb Nb O O O O O O Li Li Nb Nb O O O O O O Li Li Nb Nb O O O O O O Li Li Nb Nb O O O O O O Li Li Nb Nb O O O O O O Li Li Nb Nb O O O O O O Li Li Nb Nb O O O O O O Li Li Nb Nb O O O O O O Li Li Nb Nb O O O O O O Li Li Nb Nb O O O O O O Li Li Nb Nb O O O O O O Li Li Nb Nb O O O O O O Li Li Nb Nb O O O O O O Li Li Nb Nb O O O O O O Li Li Nb Nb O O O O O O Li Li Nb Nb O O O Ta N Ta N Ta N Ta N Ta N Ta N Ta N Ta N Ta N Ta N Ta N Ta N Ta N Ta N Ta N Ta N Ta N Ta N Ta N Ta N Ta N Ta N Ta N Ta N Ta N Ta N Ta N Ta N Ta N Ta N Ta N Ta N Ta N Ta N Ta N Ta N Ta N Ta N Ta N Ta N Ta N Ta N Ta N Ta N Ta N", "substrate_atoms": 160, "positions_from_the_learned_potential_A": [[-6.89, -0.92, 6.54], [-3.0, 2.19, 6.66], [-4.89, 4.11, 6.77], [-8.11, -3.66, 7.3], [-2.64, 0.3, 7.28], [-4.55, 2.32, 7.58], [-4.82, 5.93, 7.45], [-4.74, 0.36, 7.61], [-8.93, -2.02, 8.3], [-7.12, -4.77, 8.51], [-3.76, 2.8, 9.2], [-6.18, -1.84, 9.15], [-2.19, 0.34, 9.33], [-5.6, -0.09, 10.17], [-5.21, 3.83, 10.1], [-8.13, -1.64, 9.94], [-2.07, 2.08, 10.02], [-7.93, -3.35, 10.68], [-6.49, -5.72, 10.95], [-9.52, -0.95, 10.99], [-6.73, -0.99, 11.59], [-3.04, 1.81, 11.67], [-4.49, 4.07, 11.92], [-8.55, -3.73, 12.59], [-2.73, 0.0, 12.59], [-4.92, 2.1, 12.59], [-4.58, 5.83, 12.59], [-4.84, 0.35, 13.25], [-8.84, -1.94, 13.49], [-7.07, -4.7, 13.58], [-3.65, 2.76, 14.15], [-6.11, -1.94, 14.24], [-2.1, 0.35, 14.48], [-5.47, 0.0, 15.14], [-5.12, 3.73, 15.14], [-8.0, -1.62, 15.14], [-2.19, 2.1, 15.14], [-7.92, -3.38, 15.81], [-6.45, -5.66, 16.05], [-9.46, -0.97, 16.13], [-6.73, -0.97, 16.71], [-3.03, 1.79, 16.8], [-4.49, 4.07, 17.04], [-8.55, -3.73, 17.7], [-2.73, 0.0, 17.7], [-4.92, 2.1, 17.7], [-4.58, 5.83, 17.7], [-4.84, 0.35, 18.36], [-8.84, -1.94, 18.6], [-7.07, -4.7, 18.69], [-3.65, 2.76, 19.27], [-6.11, -1.94, 19.35], [-2.1, 0.35, 19.59], [-5.47, 0.0, 20.26], [-5.12, 3.73, 20.26], [-8.0, -1.62, 20.26], [-2.19, 2.1, 20.26], [-7.92, -3.38, 20.92], [-6.44, -5.68, 21.17], [-9.44, -1.03, 21.37], [-6.7, -0.94, 21.8], [-2.96, 1.87, 21.97], [-4.42, 4.1, 22.31], [-8.54, -3.72, 22.75], [-2.84, 0.03, 22.68], [-4.93, 2.14, 22.8], [-4.63, 5.86, 22.96], [-4.68, 0.38, 23.45], [-8.94, -2.09, 23.97], [-7.13, -4.77, 23.83], [-3.52, 2.66, 24.99], [-6.1, -1.8, 24.4], [-1.96, 0.34, 25.63], [-5.34, 0.2, 25.2], [-5.47, 3.16, 25.64], [-7.82, -1.5, 25.28], [-1.84, 2.25, 25.53], [-7.35, -3.22, 26.07], [-5.62, -5.47, 26.13], [-8.99, -0.2, 26.17], [-1.42, -0.92, 6.54], [-8.47, 2.19, 6.66], [-5.58, -3.34, 6.77], [-7.41, 3.79, 7.3], [-8.11, 0.3, 7.28], [-5.24, -5.13, 7.58], [-5.51, -1.53, 7.45], [-10.21, 0.36, 7.61], [-3.46, -2.02, 8.3], [-6.42, 2.68, 8.51], [-4.46, -4.66, 9.2], [-5.49, 5.62, 9.15], [-7.66, 0.34, 9.33], [-0.13, -0.09, 10.17], [-5.9, -3.63, 10.1], [-2.66, -1.64, 9.94], [-7.54, 2.08, 10.02], [-7.24, 4.1, 10.68], [-5.8, 1.73, 10.95], [-4.05, -0.95, 10.99], [-1.26, -0.99, 11.59], [-8.51, 1.81, 11.67], [-5.18, -3.38, 11.92], [-7.86, 3.73, 12.59], [-8.2, 0.0, 12.59], [-5.61, -5.35, 12.59], [-5.27, -1.62, 12.59], [-10.31, 0.35, 13.25], [-3.37, -1.94, 13.49], [-6.38, 2.76, 13.58], [-4.34, -4.7, 14.15], [-5.41, 5.52, 14.24], [-7.57, 0.35, 14.48], [-10.94, 0.0, 15.14], [-5.81, -3.73, 15.14], [-2.53, -1.62, 15.14], [-7.66, 2.1, 15.14], [-7.22, 4.07, 15.81], [-5.76, 1.79, 16.05], [-3.99, -0.97, 16.13], [-1.26, -0.97, 16.71], [-8.5, 1.79, 16.8], [-5.18, -3.38, 17.04], [-7.86, 3.73, 17.7], [-8.2, 0.0, 17.7], [-5.61, -5.35, 17.7], [-5.27, -1.62, 17.7], [-10.31, 0.35, 18.36], [-3.37, -1.94, 18.6], [-6.38, 2.76, 18.69], [-4.34, -4.7, 19.27], [-5.41, 5.52, 19.35], [-7.57, 0.35, 19.59], [-10.94, 0.0, 20.26], [-5.81, -3.73, 20.26], [-2.53, -1.62, 20.26], [-7.66, 2.1, 20.26], [-7.22, 4.07, 20.92], [-5.76, 1.8, 21.18], [-3.98, -0.91, 21.25], [-1.29, -1.01, 21.93], [-8.54, 1.75, 21.87], [-5.24, -3.36, 22.14], [-7.77, 3.66, 22.95], [-8.2, 0.02, 22.61], [-5.58, -5.37, 22.8], [-5.22, -1.59, 22.73], [-10.35, 0.34, 23.54], [-3.36, -1.94, 23.76], [-6.25, 2.8, 23.84], [-4.26, -4.69, 24.19], [-5.53, 5.6, 24.67], [-7.57, 0.3, 24.35], [-10.88, -0.03, 25.7], [-5.38, -3.42, 25.64], [-2.65, -1.75, 25.49], [-8.24, 1.68, 25.55], [-7.68, 3.85, 26.08], [-6.34, 1.47, 26.17], [-4.35, -1.15, 26.1], [-5.63, -5.37, 38.26], [-8.32, 1.67, 37.52], [-4.34, -4.54, 35.84], [-7.03, 2.5, 34.99], [-5.63, -5.37, 33.33], [-8.32, 1.67, 32.5], [-4.34, -4.54, 30.81], [-7.02, 2.51, 30.0], [-7.79, 3.79, 28.23], [-8.33, 1.73, 27.69], [-2.05, 0.43, 38.26], [-10.9, 0.02, 37.52], [-6.92, -6.2, 35.84], [-9.61, 0.84, 34.99], [-2.06, 0.43, 33.33], [-10.91, 0.01, 32.5], [-6.93, -6.2, 30.83], [-9.6, 0.84, 30.0], [-5.63, -5.38, 28.12], [-4.82, 7.4, 27.78], [-4.63, -1.23, 38.26], [-2.54, -1.64, 37.52], [-3.34, -0.4, 35.84], [-1.26, -0.81, 34.99], [-4.64, -1.23, 33.33], [-2.55, -1.64, 32.5], [-3.37, -0.41, 30.82], [-1.27, -0.81, 30.07], [-2.09, 0.4, 28.31], [-2.42, -1.63, 27.68], [-8.81, -0.4, 38.26], [-6.72, -0.81, 37.52], [-7.52, 0.43, 35.84], [-5.44, 0.01, 34.99], [-8.82, -0.4, 33.33], [-6.73, -0.81, 32.5], [-7.52, 0.43, 30.81], [-5.45, -0.01, 29.98], [-6.19, 1.3, 28.14], [-6.79, -0.9, 27.54], [-5.23, 5.4, 38.26], [-9.31, -2.47, 37.52], [-10.11, -1.23, 35.84], [-8.02, -1.64, 34.99], [-5.24, 5.4, 33.33], [-9.31, -2.47, 32.5], [-10.11, -1.22, 30.85], [-8.01, -1.65, 30.0], [-8.86, -0.43, 28.26], [-3.2, 4.97, 27.7], [-7.82, 3.74, 38.26], [-5.73, 3.33, 37.52], [-6.53, 4.57, 35.84], [-4.44, 4.16, 34.99], [-7.83, 3.74, 33.33], [-5.74, 3.33, 32.5], [-6.54, 4.56, 30.85], [-4.43, 4.16, 30.08], [-5.18, 5.41, 28.37], [-5.63, 3.41, 27.74], [-7.22, -2.88, 38.26], [-5.13, -3.3, 37.52], [-5.93, -2.06, 35.84], [-3.84, -2.47, 34.99], [-7.23, -2.89, 33.33], [-5.14, -3.3, 32.5], [-5.93, -2.06, 30.81], [-3.83, -2.47, 30.0], [-4.67, -1.23, 28.12], [-5.13, -3.28, 27.72], [-3.64, 2.91, 38.26], [-7.72, -4.95, 37.52], [-8.51, -3.71, 35.84], [-6.43, -4.13, 34.99], [-3.65, 2.91, 33.33], [-7.72, -4.96, 32.5], [-8.51, -3.71, 30.84], [-6.45, -4.13, 29.99], [-7.26, -2.91, 28.21], [-1.67, 2.41, 27.63], [-6.23, 1.26, 38.26], [-4.14, 0.84, 37.52], [-4.94, 2.08, 35.84], [-2.85, 1.67, 34.99], [-6.24, 1.26, 33.33], [-4.14, 0.84, 32.5], [-4.94, 2.08, 30.84], [-2.85, 1.66, 30.05], [-3.69, 2.9, 28.35], [-4.11, 0.91, 27.73]], "relaxed_positions_A": [[-6.89, -0.92, 6.54], [-3.0, 2.19, 6.66], [-4.89, 4.11, 6.77], [-8.11, -3.66, 7.3], [-2.64, 0.3, 7.28], [-4.55, 2.32, 7.58], [-4.82, 5.93, 7.45], [-4.74, 0.36, 7.61], [-8.93, -2.02, 8.3], [-7.12, -4.77, 8.51], [-3.76, 2.8, 9.2], [-6.18, -1.84, 9.15], [-2.19, 0.34, 9.33], [-5.6, -0.09, 10.17], [-5.21, 3.83, 10.1], [-8.13, -1.64, 9.94], [-2.07, 2.08, 10.02], [-7.93, -3.35, 10.68], [-6.49, -5.72, 10.95], [-9.52, -0.95, 10.99], [-6.73, -0.99, 11.59], [-3.04, 1.81, 11.67], [-4.49, 4.07, 11.92], [-8.55, -3.73, 12.59], [-2.73, 0.0, 12.59], [-4.92, 2.1, 12.59], [-4.58, 5.83, 12.59], [-4.84, 0.35, 13.25], [-8.84, -1.94, 13.49], [-7.07, -4.7, 13.58], [-3.65, 2.76, 14.15], [-6.11, -1.94, 14.24], [-2.1, 0.35, 14.48], [-5.47, 0.0, 15.14], [-5.12, 3.73, 15.14], [-8.0, -1.62, 15.14], [-2.19, 2.1, 15.14], [-7.92, -3.38, 15.81], [-6.45, -5.66, 16.05], [-9.46, -0.97, 16.13], [-6.73, -0.97, 16.71], [-3.03, 1.79, 16.8], [-4.49, 4.07, 17.04], [-8.55, -3.73, 17.7], [-2.73, 0.0, 17.7], [-4.92, 2.1, 17.7], [-4.58, 5.83, 17.7], [-4.84, 0.35, 18.36], [-8.84, -1.94, 18.6], [-7.07, -4.7, 18.69], [-3.65, 2.76, 19.27], [-6.11, -1.94, 19.35], [-2.1, 0.35, 19.59], [-5.47, 0.0, 20.26], [-5.12, 3.73, 20.26], [-8.0, -1.62, 20.26], [-2.19, 2.1, 20.26], [-7.92, -3.38, 20.92], [-6.45, -5.67, 21.15], [-9.44, -1.04, 21.32], [-6.7, -0.94, 21.78], [-2.97, 1.85, 21.95], [-4.43, 4.09, 22.28], [-8.55, -3.72, 22.78], [-2.84, 0.01, 22.72], [-4.94, 2.15, 22.8], [-4.67, 5.84, 22.99], [-4.71, 0.38, 23.45], [-8.96, -2.06, 23.93], [-7.13, -4.77, 23.83], [-3.51, 2.64, 24.92], [-6.13, -1.82, 24.38], [-1.99, 0.34, 25.68], [-5.35, 0.25, 25.24], [-5.51, 3.16, 25.63], [-7.87, -1.49, 25.28], [-1.85, 2.26, 25.56], [-7.41, -3.2, 26.07], [-5.69, -5.47, 26.11], [-9.03, -0.2, 26.16], [-1.42, -0.92, 6.54], [-8.47, 2.19, 6.66], [-5.58, -3.34, 6.77], [-7.41, 3.79, 7.3], [-8.11, 0.3, 7.28], [-5.24, -5.13, 7.58], [-5.51, -1.53, 7.45], [-10.21, 0.36, 7.61], [-3.46, -2.02, 8.3], [-6.42, 2.68, 8.51], [-4.46, -4.66, 9.2], [-5.49, 5.62, 9.15], [-7.66, 0.34, 9.33], [-0.13, -0.09, 10.17], [-5.9, -3.63, 10.1], [-2.66, -1.64, 9.94], [-7.54, 2.08, 10.02], [-7.24, 4.1, 10.68], [-5.8, 1.73, 10.95], [-4.05, -0.95, 10.99], [-1.26, -0.99, 11.59], [-8.51, 1.81, 11.67], [-5.18, -3.38, 11.92], [-7.86, 3.73, 12.59], [-8.2, 0.0, 12.59], [-5.61, -5.35, 12.59], [-5.27, -1.62, 12.59], [-10.31, 0.35, 13.25], [-3.37, -1.94, 13.49], [-6.38, 2.76, 13.58], [-4.34, -4.7, 14.15], [-5.41, 5.52, 14.24], [-7.57, 0.35, 14.48], [-10.94, 0.0, 15.14], [-5.81, -3.73, 15.14], [-2.53, -1.62, 15.14], [-7.66, 2.1, 15.14], [-7.22, 4.07, 15.81], [-5.76, 1.79, 16.05], [-3.99, -0.97, 16.13], [-1.26, -0.97, 16.71], [-8.5, 1.79, 16.8], [-5.18, -3.38, 17.04], [-7.86, 3.73, 17.7], [-8.2, 0.0, 17.7], [-5.61, -5.35, 17.7], [-5.27, -1.62, 17.7], [-10.31, 0.35, 18.36], [-3.37, -1.94, 18.6], [-6.38, 2.76, 18.69], [-4.34, -4.7, 19.27], [-5.41, 5.52, 19.35], [-7.57, 0.35, 19.59], [-10.94, 0.0, 20.26], [-5.81, -3.73, 20.26], [-2.53, -1.62, 20.26], [-7.66, 2.1, 20.26], [-7.22, 4.07, 20.92], [-5.76, 1.8, 21.17], [-3.99, -0.93, 21.23], [-1.29, -1.02, 21.89], [-8.56, 1.74, 21.84], [-5.24, -3.37, 22.14], [-7.78, 3.69, 22.98], [-8.21, 0.01, 22.62], [-5.61, -5.36, 22.82], [-5.23, -1.61, 22.75], [-10.36, 0.32, 23.5], [-3.4, -1.91, 23.75], [-6.25, 2.81, 23.82], [-4.27, -4.71, 24.16], [-5.56, 5.6, 24.64], [-7.57, 0.3, 24.35], [-10.91, 0.01, 25.72], [-5.42, -3.45, 25.64], [-2.74, -1.73, 25.54], [-8.26, 1.67, 25.56], [-7.75, 3.85, 26.06], [-6.4, 1.5, 26.17], [-4.41, -1.15, 26.11], [-5.67, -5.37, 38.26], [-8.36, 1.67, 37.52], [-4.38, -4.54, 35.84], [-7.08, 2.5, 34.99], [-5.68, -5.37, 33.33], [-8.37, 1.67, 32.5], [-4.39, -4.54, 30.82], [-7.09, 2.51, 29.98], [-7.87, 3.77, 28.25], [-8.39, 1.72, 27.69], [-2.1, 0.43, 38.26], [-10.95, 0.01, 37.52], [-6.97, -6.2, 35.84], [-9.66, 0.84, 34.99], [-2.11, 0.43, 33.33], [-10.95, 0.01, 32.5], [-6.97, -6.2, 30.83], [-9.65, 0.85, 29.99], [-5.68, -5.37, 28.15], [-4.85, 7.39, 27.79], [-4.68, -1.23, 38.26], [-2.59, -1.64, 37.52], [-3.39, -0.4, 35.84], [-1.31, -0.82, 34.99], [-4.69, -1.23, 33.33], [-2.6, -1.64, 32.5], [-3.41, -0.41, 30.83], [-1.33, -0.81, 30.06], [-2.13, 0.4, 28.31], [-2.49, -1.63, 27.7], [-8.86, -0.4, 38.26], [-6.77, -0.81, 37.52], [-7.57, 0.43, 35.84], [-5.48, 0.01, 34.99], [-8.87, -0.4, 33.33], [-6.78, -0.82, 32.5], [-7.57, 0.43, 30.82], [-5.51, -0.01, 29.98], [-6.26, 1.29, 28.18], [-6.84, -0.89, 27.58], [-5.28, 5.4, 38.26], [-9.36, -2.47, 37.52], [-10.15, -1.23, 35.84], [-8.07, -1.64, 34.99], [-5.29, 5.4, 33.33], [-9.36, -2.47, 32.5], [-10.15, -1.22, 30.87], [-8.06, -1.64, 30.01], [-8.89, -0.42, 28.28], [-3.25, 4.99, 27.74], [-7.87, 3.74, 38.26], [-5.78, 3.33, 37.52], [-6.58, 4.57, 35.84], [-4.49, 4.16, 34.99], [-7.88, 3.74, 33.33], [-5.78, 3.33, 32.5], [-6.59, 4.56, 30.85], [-4.48, 4.16, 30.07], [-5.23, 5.41, 28.38], [-5.68, 3.4, 27.77], [-7.27, -2.89, 38.26], [-5.18, -3.3, 37.52], [-5.98, -2.06, 35.84], [-3.89, -2.47, 34.99], [-7.28, -2.89, 33.33], [-5.18, -3.3, 32.5], [-5.98, -2.06, 30.82], [-3.89, -2.47, 30.0], [-4.72, -1.23, 28.19], [-5.18, -3.28, 27.72], [-3.69, 2.91, 38.26], [-7.76, -4.96, 37.52], [-8.56, -3.72, 35.84], [-6.48, -4.13, 34.99], [-3.7, 2.91, 33.33], [-7.77, -4.96, 32.5], [-8.55, -3.71, 30.85], [-6.49, -4.13, 29.98], [-7.28, -2.88, 28.24], [-1.72, 2.42, 27.64], [-6.27, 1.26, 38.26], [-4.19, 0.84, 37.52], [-4.98, 2.08, 35.84], [-2.9, 1.67, 34.99], [-6.28, 1.25, 33.33], [-4.19, 0.84, 32.5], [-5.0, 2.08, 30.85], [-2.89, 1.66, 30.04], [-3.75, 2.91, 28.36], [-4.18, 0.92, 27.75]], "largest_force_eV_per_A": 0.034}, "notes_on_the_results": {"warnings": ["Alone, the slab of LiNbO₃ has rearranged, moving an atom of O by 2.1 Å. Its bare levels are that slab's, and the work is measured against it."]}, "run_times": ["structure search with the learned potential PET-MAD and D3 (250 atoms): 607 s on 16 vCPUs (AMD EPYC).", "r²SCAN+rVV10 potentials and edges of a bulk crystal in our DFT code (10 atoms): 6 s on 16 vCPUs (AMD EPYC).", "HSE06 band edges of a bulk crystal in our DFT code (10 atoms): 9 s on 16 vCPUs (AMD EPYC).", "r²SCAN+rVV10 relaxation of a slab in our DFT code, 5 runs (90 to 250 atoms): 98 to 1,137 s each on 16 vCPUs (Intel Xeon).", "r²SCAN+rVV10 single point of a slab in our DFT code, 2 runs (250 atoms): 321 to 411 s each on 60 vCPUs (Intel Xeon).", "r²SCAN+rVV10 single point of a slab in our DFT code, 3 runs (90 to 160 atoms): 56 to 438 s each on 16 vCPUs (Intel Xeon)."]}